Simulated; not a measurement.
{"series": "Adsorption of the compounds MF6 on bare α-Al₂O₃(0001), beyond DFT", "what_changes": "the central atom M", "about": "These values are gathered from the members' own records, and the series may have further members that aren't given here. A pair of members is compared in the methods that have both. The methods disagree on it if two put it in opposite orders, each by more than any stated margin, and it's otherwise too close to tell if one is within that margin. Signs are counted likewise. A percentage is null where the mean size is within the margin. Agreement between methods doesn't show that they're right.", "quantities": [{"quantity": "adsorption energy, in eV", "methods_and_checks": ["Plane-wave PAW DFT, with one adsorbate in a periodic slab's cell. A learned potential proposed the poses, r²SCAN+rVV10 relaxed the best, and the other functionals took its lowest structure, which they relaxed again on metals and left as it was elsewhere, so another form may be lower in them. Each value is for the lowest structure found in which the adsorbate stays whole, counted from the clean slab and the free adsorbate, and is negative for binding. A member that reacted in every start, or in effect in its lowest structure, is missing. Reactions weren't searched for and no barrier was calculated, so a member with no remark on a lower product may be only metastable too. Members can also differ in their cell, as each one's coverage shows, and unlike surfaces in their slab's thickness and in how fully they're ended. The methods beyond DFT are single points on r²SCAN+rVV10's structures. The RPA takes the whole slab and PBEsol's orbitals, and rSE adds renormalised single excitations. A CCSD(T)-corrected value is RPA+rSE's on the slab, or failing that r²SCAN+rVV10's, plus CCSD(T)'s difference from it on a capped cluster."], "members": [{"member": "MoF6", "note": "0.7 per nm²; Mo bonded to the surface's O at 1.83 Å, with 1 Mo–F bond much stretched, with 1 Al–O bond of the slab opened; the search also met a lower product of a reaction, at -4.06 eV in r²SCAN+rVV10; in r²SCAN+rVV10 its class is unchecked against measurements; its own record has a doubt; in RPA+rSE its class is unchecked against measurements", "RPA+rSE": -2.02, "RPA": -2.05, "r²SCAN+rVV10": -2.32, "rev-vdW-DF2": -2.02, "RPBE-D3": -1.96, "HSE06-D3": -2.11, "ωB97M-V": -2.19}, {"member": "WF6", "note": "0.7 per nm²; W bonded to the surface's O at 1.86 Å, with 1 W–F bond much stretched, with 1 Al–O bond of the slab opened; the search also met a lower product of a reaction, at -3.83 eV in r²SCAN+rVV10; in r²SCAN+rVV10 its class is unchecked against measurements; its own record has a doubt; in RPA+rSE its class is unchecked against measurements", "RPA+rSE": -1.89, "RPA": -1.93, "r²SCAN+rVV10": -2.2, "rev-vdW-DF2": -1.85, "RPBE-D3": -1.67, "HSE06-D3": -2.06, "ωB97M-V": -2.13}], "agreement": {"margin": 0.05, "all methods": {"on_each_member's_sign": {"agree": 2, "disagree": 0}, "on_each_pair's_order": {"agree": 0, "disagree": 0, "too_close_to_tell": 1}}, "RPA against RPA+rSE": {"on_each_member's_sign": {"agree": 2, "disagree": 0}, "on_each_pair's_order": {"agree": 1, "disagree": 0}, "mean_difference": -0.035, "mean_absolute_difference_as_percent_of_the_mean_size": 1.8, "mean_absolute_difference_in_changes_between_members_as_percent_of_their_mean_size": 7.7}, "r²SCAN+rVV10 against RPA+rSE": {"on_each_member's_sign": {"agree": 2, "disagree": 0}, "on_each_pair's_order": {"agree": 1, "disagree": 0}, "mean_difference": -0.305, "mean_absolute_difference_as_percent_of_the_mean_size": 15.6, "mean_absolute_difference_in_changes_between_members_as_percent_of_their_mean_size": 7.7}, "rev-vdW-DF2 against RPA+rSE": {"on_each_member's_sign": {"agree": 2, "disagree": 0}, "on_each_pair's_order": {"agree": 1, "disagree": 0}, "mean_difference": 0.02, "mean_absolute_difference_as_percent_of_the_mean_size": 1.0, "mean_absolute_difference_in_changes_between_members_as_percent_of_their_mean_size": 30.8}, "RPBE-D3 against RPA+rSE": {"on_each_member's_sign": {"agree": 2, "disagree": 0}, "on_each_pair's_order": {"agree": 1, "disagree": 0}, "mean_difference": 0.14, "mean_absolute_difference_as_percent_of_the_mean_size": 7.2, "mean_absolute_difference_in_changes_between_members_as_percent_of_their_mean_size": 123.1}, "HSE06-D3 against RPA+rSE": {"on_each_member's_sign": {"agree": 2, "disagree": 0}, "on_each_pair's_order": {"agree": 0, "disagree": 0, "too_close_to_tell": 1}, "mean_difference": -0.13, "mean_absolute_difference_as_percent_of_the_mean_size": 6.6, "mean_absolute_difference_in_changes_between_members_as_percent_of_their_mean_size": 61.5}, "ωB97M-V against RPA+rSE": {"on_each_member's_sign": {"agree": 2, "disagree": 0}, "on_each_pair's_order": {"agree": 1, "disagree": 0}, "mean_difference": -0.205, "mean_absolute_difference_as_percent_of_the_mean_size": 10.5, "mean_absolute_difference_in_changes_between_members_as_percent_of_their_mean_size": 53.8}}}]}